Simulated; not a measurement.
{"series": "The slip by 1/6[1 1 -2] on (1 1 1), in the glide set in zinc-blende InSb, by normal strain", "what_changes": "the normal strain", "about": "These values are gathered from the members' own records, and the series may have further members that aren't given here. A pair of members is compared in the methods that have both. The methods disagree on it if two put it in opposite orders, each by more than any stated margin, and it's otherwise too close to tell if one is within that margin. Signs are counted likewise. A percentage is null where the mean size is within the margin. Agreement between methods doesn't show that they're right.", "quantities": [{"quantity": "the highest energy on the straight path, in mJ/m²", "methods_and_checks": [{"for": ["−3% of normal strain", "+3% of normal strain"], "about": "r²SCAN relaxed a member in the DFT code, with plane waves and PAW, and any other functional is a single point on that structure, scaled to its own volume but for HSE06 and TASK. The strain lies along the normal, with the plane's lattice held. Every functional's energy is at r²SCAN's constant normal stress, and counts the work done against that, which is most of the strain's effect, so their agreement on it says little. The energy of slip hasn't been checked against measurements. The effect of strain or of carriers hasn't been checked against measurements."}, {"for": ["none"], "about": "r²SCAN relaxed a member in the DFT code, with plane waves and PAW, and any other functional is a single point on that structure, scaled to its own volume but for HSE06 and TASK. The energy of slip hasn't been checked against measurements."}], "members": [{"member": "−3% of normal strain", "note": "In HSE06 the DFT code warned of gap_may_close. That is a numerical caution on a cell with little or no gap, and not a finding.", "r2SCAN": 1005.0, "HSE06": 1022.0, "PBEsol": 993.0, "LDA": 1049.0}, {"member": "none", "note": "In HSE06 the DFT code warned of gap_may_close. That is a numerical caution on a cell with little or no gap, and not a finding.", "r2SCAN": 912.0, "HSE06": 929.0, "PBEsol": 887.0, "LDA": 942.0}, {"member": "+3% of normal strain", "note": "In HSE06 the DFT code warned of gap_may_close. That is a numerical caution on a cell with little or no gap, and not a finding.", "r2SCAN": 819.0, "HSE06": 845.0, "PBEsol": 783.0, "LDA": 838.0}], "agreement": {"margin": 5.0, "all methods": {"on_each_member's_sign": {"agree": 3, "disagree": 0}, "on_each_pair's_order": {"agree": 3, "disagree": 0}}, "HSE06 against r2SCAN": {"on_each_member's_sign": {"agree": 3, "disagree": 0}, "on_each_pair's_order": {"agree": 3, "disagree": 0}, "mean_difference": 20.0, "mean_absolute_difference_as_percent_of_the_mean_size": 2.2, "mean_absolute_difference_in_changes_between_members_as_percent_of_their_mean_size": 4.8}, "PBEsol against r2SCAN": {"on_each_member's_sign": {"agree": 3, "disagree": 0}, "on_each_pair's_order": {"agree": 3, "disagree": 0}, "mean_difference": -24.3, "mean_absolute_difference_as_percent_of_the_mean_size": 2.7, "mean_absolute_difference_in_changes_between_members_as_percent_of_their_mean_size": 12.9}, "LDA against r2SCAN": {"on_each_member's_sign": {"agree": 3, "disagree": 0}, "on_each_pair's_order": {"agree": 3, "disagree": 0}, "mean_difference": 31.0, "mean_absolute_difference_as_percent_of_the_mean_size": 3.4, "mean_absolute_difference_in_changes_between_members_as_percent_of_their_mean_size": 13.4}}}]}